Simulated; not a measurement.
{"series": "O replaced by 2 Cl (1 for each (1×1) cell), on bare (001) faces of the class: oxide", "what_changes": "the material, and with it the slab's cell and thickness", "about": "These values are gathered from the members' own records, and the series may have further members that aren't given here. A pair of members is compared in the methods that have both. The methods disagree on it if two put it in opposite orders, each by more than any stated margin, and it's otherwise too close to tell if one is within that margin. Signs are counted likewise. A percentage is null where the mean size is within the margin. Agreement between methods doesn't show that they're right.", "quantities": [{"quantity": "the mean energy of O(surface) + 2 HCl(g) → 2 Cl(surface) + H₂O(g), in eV", "methods_and_checks": [{"for": ["a rearranged form of bare anatase TiO₂(001), at 7.0 per nm²"], "about": "r²SCAN+rVV10, on the lowest structures that a search on learned potentials and DFT's relaxations found. A mean or a change counts from the starting surface. RPBE, rev-vdW-DF2 and HSE06 are single points on the r²SCAN+rVV10 structures and lattice, and of those only rev-vdW-DF2 has dispersion. The cell keeps the untreated lattice, so a modified layer can be strained. Energies have no zero-point, thermal or spin–orbit terms, and none is a barrier. These values haven't been checked against measurements. The starting surface is a rearranged form, which a search with nothing added found below the surface as it was first made."}, {"for": ["bare monoclinic WO₃(001), at 1.8 per nm²"], "about": "r²SCAN+rVV10, on the lowest structures that a search on learned potentials and DFT's relaxations found. A mean or a change counts from the starting surface. RPBE, rev-vdW-DF2 and HSE06 are single points on the r²SCAN+rVV10 structures and lattice, and of those only rev-vdW-DF2 has dispersion. The cell keeps the untreated lattice, so a modified layer can be strained. Energies have no zero-point, thermal or spin–orbit terms, and none is a barrier. These values haven't been checked against measurements."}], "members": [{"member": "a rearranged form of bare anatase TiO₂(001), at 7.0 per nm²", "note": "Back bonds broken in the cell, besides those of the atoms that were exchanged: 3. Added atoms that lie beneath a neighbour: 1. Atoms other than H, N, O, S and halogens that lie over 1.2 Å from the starting places that they best match: 4 Ti (up to 6.0 Å; 3 lifted by over 1.5 Å, and at most 5.1). New bonds among the surface's own atoms: 4 Ti–O.", "r²SCAN+rVV10": -0.86, "RPBE": -0.41, "rev-vdW-DF2": -0.76, "HSE06": -0.64}, {"member": "bare monoclinic WO₃(001), at 1.8 per nm²", "note": "The added atoms lie on the surface, and break none of its back bonds.", "r²SCAN+rVV10": -0.64, "RPBE": 0.38, "rev-vdW-DF2": -0.49, "HSE06": -0.12}], "agreement": {"margin": 0.03, "all methods": {"on_each_member's_sign": {"agree": 1, "disagree": 1}, "on_each_pair's_order": {"agree": 1, "disagree": 0}}, "RPBE against r²SCAN+rVV10": {"on_each_member's_sign": {"agree": 1, "disagree": 1}, "on_each_pair's_order": {"agree": 1, "disagree": 0}, "mean_difference": 0.735, "mean_absolute_difference_as_percent_of_the_mean_size": 98.0, "mean_absolute_difference_in_changes_between_members_as_percent_of_their_mean_size": 259.1}, "rev-vdW-DF2 against r²SCAN+rVV10": {"on_each_member's_sign": {"agree": 2, "disagree": 0}, "on_each_pair's_order": {"agree": 1, "disagree": 0}, "mean_difference": 0.125, "mean_absolute_difference_as_percent_of_the_mean_size": 16.7, "mean_absolute_difference_in_changes_between_members_as_percent_of_their_mean_size": 22.7}, "HSE06 against r²SCAN+rVV10": {"on_each_member's_sign": {"agree": 2, "disagree": 0}, "on_each_pair's_order": {"agree": 1, "disagree": 0}, "mean_difference": 0.37, "mean_absolute_difference_as_percent_of_the_mean_size": 49.3, "mean_absolute_difference_in_changes_between_members_as_percent_of_their_mean_size": 136.4}}}, {"quantity": "the rise of the vacuum level over the slab's inside, in eV", "methods_and_checks": [{"for": ["a rearranged form of bare anatase TiO₂(001), at 7.0 per nm²"], "about": "r²SCAN+rVV10, on the lowest structures that a search on learned potentials and DFT's relaxations found. A mean or a change counts from the starting surface. RPBE, rev-vdW-DF2 and HSE06 are single points on the r²SCAN+rVV10 structures and lattice, and of those only rev-vdW-DF2 has dispersion. The cell keeps the untreated lattice, so a modified layer can be strained. Energies have no zero-point, thermal or spin–orbit terms, and none is a barrier. These values haven't been checked against measurements. The starting surface is a rearranged form, which a search with nothing added found below the surface as it was first made. A rebuilt layer's shift of levels depends on the structure that its search ended in, which all the methods share. In 76 such layers a second search moved it by a mean 22% (0.24 eV) in r²SCAN+rVV10, and by up to 2 eV, with a change of sign. It moved 78 plain overlayers' shifts by a mean 4%, and seven of those by 0.05 to 0.5 eV."}, {"for": ["bare monoclinic WO₃(001), at 1.8 per nm²"], "about": "r²SCAN+rVV10, on the lowest structures that a search on learned potentials and DFT's relaxations found. A mean or a change counts from the starting surface. RPBE, rev-vdW-DF2 and HSE06 are single points on the r²SCAN+rVV10 structures and lattice, and of those only rev-vdW-DF2 has dispersion. The cell keeps the untreated lattice, so a modified layer can be strained. Energies have no zero-point, thermal or spin–orbit terms, and none is a barrier. These values haven't been checked against measurements."}], "members": [{"member": "a rearranged form of bare anatase TiO₂(001), at 7.0 per nm²", "r²SCAN+rVV10": 1.53, "RPBE": 1.54, "rev-vdW-DF2": 1.38, "HSE06": 1.57}, {"member": "bare monoclinic WO₃(001), at 1.8 per nm²", "r²SCAN+rVV10": 0.38, "RPBE": 0.39, "rev-vdW-DF2": 0.3, "HSE06": 0.39}], "agreement": {"margin": 0.03, "all methods": {"on_each_member's_sign": {"agree": 2, "disagree": 0}, "on_each_pair's_order": {"agree": 1, "disagree": 0}}, "RPBE against r²SCAN+rVV10": {"on_each_member's_sign": {"agree": 2, "disagree": 0}, "on_each_pair's_order": {"agree": 1, "disagree": 0}, "mean_difference": 0.01, "mean_absolute_difference_as_percent_of_the_mean_size": 1.0, "mean_absolute_difference_in_changes_between_members_as_percent_of_their_mean_size": 0.0}, "rev-vdW-DF2 against r²SCAN+rVV10": {"on_each_member's_sign": {"agree": 2, "disagree": 0}, "on_each_pair's_order": {"agree": 1, "disagree": 0}, "mean_difference": -0.115, "mean_absolute_difference_as_percent_of_the_mean_size": 12.0, "mean_absolute_difference_in_changes_between_members_as_percent_of_their_mean_size": 6.1}, "HSE06 against r²SCAN+rVV10": {"on_each_member's_sign": {"agree": 2, "disagree": 0}, "on_each_pair's_order": {"agree": 1, "disagree": 0}, "mean_difference": 0.025, "mean_absolute_difference_as_percent_of_the_mean_size": 2.6, "mean_absolute_difference_in_changes_between_members_as_percent_of_their_mean_size": 2.6}}}]}